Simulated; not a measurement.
{"reaction": "SiH2INH2 + NH3 → SiH2(NH2)2 + HI", "what": "Protolysis in the gas: the NH2 of NH3 takes the place of I on Si, and that leaves with its H.", "about": "One reaction of two uncharged molecules in the gas. The first is a precursor for atomic layer or chemical vapour deposition, a fragment of one or the product of its earlier exchanges, and the other a co-reactant, etchant, by-product or radical that it may meet. Such reactions run where doses overlap, and are only analogues of those on a surface. The reaction was listed by rule, so the same pair may react faster in another way, and its molecules may never have been made. Each is taken as a monomer, though some, such as BH3 and many of Al's, dimerise. Formulas show which atoms are joined, and no multiple bonds.", "method": {"program": "PySCF 2.15.1, in Gaussian basis sets with density fitting. Elements beyond Kr have scalar-relativistic core potentials, and lighter ones no relativity.", "search": "The learned potential OrbMol-v2 searched each molecule's shapes, conformers and spins. It sought the path from random guesses with the bonds half made, and by drawing the free molecules together, and followed each saddle down on both sides. Isomers of one complex are taken to interconvert freely.", "structures": "The lowest few forms of each molecule and the lowest path's saddles were relaxed in ωB97X-D3(BJ), in def2-TZVP with def2-SVP on C and H. So were that path's intermediates, and the reactants' complex and the deepest one where the potential binds them by over 34 kJ/mol, in one whole spin. That functional also gave the harmonic vibrations (by finite differences), the dipoles, the Mayer bond orders and the Hirshfeld charges, whose free atoms are spherical, spin-restricted Hartree–Fock ones.", "energies": "Single points on those structures in def2-TZVPD, with no counterpoise correction. ωB97M-V is the main method, and each molecule has the spin that is lowest in it. Open shells are unrestricted, and so is a singlet saddle, pair's complex or molecule with a partly filled d shell, where ωB97X-D3(BJ) finds that lower. Those states were tested for stability only in that functional, from which the others start. The d⁰ molecules of Cr, Ru and Os were tested too, unless a doubt says otherwise, but are taken as open shells only where all four functionals prefer that by 8 kJ/mol or more, since exact exchange favours it. Other singlet molecules are restricted and untested. r²SCAN has no exact exchange, and usually puts barriers too low. Spin–orbit coupling is left out, but for the levels of free O, OH and halogen atoms, which are from separate first-order PBE0 runs in our DFT code.", "CCSD(T)": "On restricted Hartree–Fock orbitals with a frozen core, in def2-TZVPP, plus MP2's change on going to def2-QZVPP. It isn't extrapolated to a complete basis. Transition metals' outer s and p shells, and the d shells of Ga to Br and In to I, are correlated in these valence bases with no counterpoise correction, which overbinds their saddles and complexes (by up to 26 kJ/mol, or 39%, in a few tests in MP2).", "thermal_terms": "Ideal gases at 1 bar, of rigid rotors with unscaled harmonic vibrations, each in one conformer. The entropy of modes under about 100 cm⁻¹ is damped by Grimme's formula. All the methods share these terms.", "rates": "Transition-state theory from the free reactants over each saddle, with Eckart's tunnelling. That is in series with their meeting, as hard spheres 5 Å across, and with the products' parting, by detailed balance with such a meeting (or for a single product, with its falling apart at kT/h). They're forward rates, in the limit of high pressure, with any complex in a steady state. An error of 10 kJ/mol changes one eightfold at 300 °C. The shared entropies' error can be tenfold too, and isn't in the spread."}, "known_errors": ["Against measurements on small molecules, ωB97M-V missed three of our five marks. Its reaction enthalpies are off by 7 kJ/mol on average (8%) in 27 cases with no transition metal, which passed, and by 20 (24%) in 14 with one, which missed. Its 16 rates of abstraction are off threefold on average, which passed. Its 12 other rates are off twentyfold, and their changes between like cases by 106%, which missed. The worst are its only two of transition metals: Ti(NMe2)4 with NH3 is ten million times too slow, for no known reason, and Fe(CO)4 with H2, which changes spin, 20,000 times too fast. Its 20 activation energies are off by 7 kJ/mol (42%), which missed. In that order CCSD(T), which lacks that Ti case, is off by 6%, 16%, elevenfold, eightfold and 21%. Four more cases have no calculated rate. Nearly all the rates are of silanes and germanes, and none is of Mo, W, Ru, Rh or Ir, nor of an exchange between centres, a silylation, an addition to an oxo or a transfer of O.", "In 47 random cases with a rate, most of them small, a separate search from other random starts gave one over ten times higher in 1 (2%), by 300,000 times, and over ten times lower in 2.", "DFT refines only the potential's lowest saddle for a stage, unless that fails. "], "molecules": {"SiH2INH2": {"spin": "singlet", "reacting_bonds": ["Si–I 2.45 Å, order 1.09"], "charges_e": ["Si +0.34"], "dipole_D": 2.05, "symmetry_number": 1}, "NH3": {"spin": "singlet", "reacting_bonds": ["H–N 1.01 Å, order 1.00"], "dipole_D": 1.7, "symmetry_number": 3}, "SiH2(NH2)2": {"spin": "singlet", "reacting_bonds": ["Si–N 1.71 Å, order 1.17"], "charges_e": ["Si +0.39"], "dipole_D": 0.73, "symmetry_number": 2}, "HI": {"spin": "singlet", "reacting_bonds": ["H–I 1.61 Å, order 0.99"], "dipole_D": 0.51, "symmetry_number": 1}}, "reaction_enthalpy_at_298_K_kJ_mol": {"ωB97M-V": 23.5, "PW6B95-D3(BJ)": 29.1, "PBE0-D3(BJ)": 33.6, "r²SCAN-D4": 28.7, "CCSD(T)": 25.1, "range": "10.1 kJ/mol, 36% of their mean size", "signs": "agree"}, "of_which_zero_point_kJ_mol": -10.3, "reaction_entropy_at_298_K_J_mol_K": -4.2, "ωB97M-V_reaction_free_energy_at_1_bar_kJ_mol": {"100 °C": 25.0, "200 °C": 25.2, "300 °C": 25.2, "400 °C": 25.1}, "paths": [{"whole_spin": "singlet", "tries": 264, "path": "The lowest found. A lower one may exist.", "stages": [{"saddle_between": "the reactants' complex and an intermediate that of the reacting bonds has only the old H–N and the new Si–N, by descents in DFT", "imaginary_mode_cm-1": "134i", "enthalpy_over_the_free_reactants_at_298_K_kJ_mol": {"ωB97M-V": 33.4, "PW6B95-D3(BJ)": 34.3, "PBE0-D3(BJ)": 29.2, "r²SCAN-D4": 31.8, "CCSD(T)": 38.5, "range": "9.3 kJ/mol, 28% of their mean size", "signs": "agree"}, "of_which_zero_point_kJ_mol": 15.1, "entropy_at_298_K_J_mol_K": -155.7, "parting": ["Si–I 2.78 Å, order 0.68", "H–N 1.02 Å, order 0.94"], "forming": ["Si–N 1.96 Å, order 0.68", "H–I 2.78 Å, order 0.03"], "charge_on_the_first_reactants_atoms_e": -0.35, "structure_Å": "N 0.00 0.00 0.00; H -0.92 -0.14 0.40; H 0.31 0.95 0.16; Si 1.07 -1.39 0.01; H 2.11 -1.24 1.05; H 0.00 -2.38 0.23; I 2.39 -3.59 -1.05; N 2.01 -0.61 -1.53; H 2.98 -0.92 -1.51; H 1.92 0.40 -1.57; H 1.61 -1.02 -2.37"}, {"saddle_between": "an intermediate that of the reacting bonds has only the old H–N and the new Si–N and the products' complex, by descents in DFT", "imaginary_mode_cm-1": "203i", "enthalpy_over_the_free_reactants_at_298_K_kJ_mol": {"ωB97M-V": 6.1, "PW6B95-D3(BJ)": 8.4, "PBE0-D3(BJ)": -0.5, "r²SCAN-D4": -6.3, "CCSD(T)": 6.8, "range": "14.7 kJ/mol, of values near zero", "signs": "differ"}, "of_which_zero_point_kJ_mol": -5.0, "entropy_at_298_K_J_mol_K": -143.5, "parting": ["Si–I 3.98 Å, order 0.03", "H–N 1.57 Å, order 0.19"], "forming": ["Si–N 1.77 Å, order 0.99", "H–I 1.73 Å, order 0.79"], "charge_on_the_first_reactants_atoms_e": -0.1, "structure_Å": "N 0.00 0.00 0.00; H 0.28 0.38 0.89; H -0.63 -0.78 0.09; Si 0.88 0.29 -1.42; H 1.73 1.48 -1.18; H 1.72 -0.82 -1.95; I -2.10 -2.21 -2.27; N -0.30 0.52 -2.72; H -0.93 1.30 -2.61; H 0.05 0.50 -3.67; H -1.20 -0.76 -2.57"}], "lowest_complexes_found": [{"what": "an intermediate that of the reacting bonds has only the old H–N and the new Si–N", "enthalpy_over_the_free_reactants_at_298_K_kJ_mol": {"ωB97M-V": -1.3, "PW6B95-D3(BJ)": 2.9, "PBE0-D3(BJ)": -4.4, "r²SCAN-D4": -3.3, "range": "7.3 kJ/mol, of values near zero", "signs": "differ"}, "entropy_at_298_K_J_mol_K": -139.0, "parting": ["Si–I 3.46 Å, order 0.15", "H–N 1.07 Å, order 0.79"], "forming": ["Si–N 1.87 Å, order 0.78", "H–I 2.26 Å, order 0.34"], "charge_on_the_first_reactants_atoms_e": -0.33}]}], "rates": {"°C": [100, 200, 300, 400], "log10_rate_constant_cm3_per_molecule_and_s": {"ωB97M-V": [-19.2, -18.1, -17.3, -16.7], "PW6B95-D3(BJ)": [-19.3, -18.1, -17.3, -16.8], "PBE0-D3(BJ)": [-18.6, -17.6, -16.9, -16.4], "r²SCAN-D4": [-19.0, -17.9, -17.1, -16.6], "CCSD(T)": [-19.9, -18.6, -17.7, -17.1], "range": [1.3, 1.0, 0.8, 0.7]}, "ωB97M-V_log10_chance_per_collision": [-10.0, -8.9, -8.1, -7.6], "ωB97M-V_limited_at_300_°C_by": "a saddle", "ωB97M-V_tunnelling_factor_at_the_highest_saddle": [1.0, 1.0, 1.0, 1.0]}, "doubts": ["Some of these results are doubtful; see the notes after them."], "notes_on_the_results": {"doubts": ["DFT didn't confirm the potential's lowest saddle for a stage of the singlet path, so the one given is from its next, which was up to 39 kJ/mol higher."]}, "run_times": ["search over shapes, conformers and spins, with the learned potential OrbMol-v2, 4 runs (2 to 9 atoms): 7 to 34 s each on 4 vCPUs (AMD EPYC, Intel Xeon).", "ωB97X-D3(BJ) relaxations and vibrations, and single points in four functionals, in PySCF, 4 runs (2 to 9 atoms): 11 to 202 s each on 4 vCPUs (AMD EPYC, Intel Xeon).", "search for a reaction's path, with the learned potential OrbMol-v2, 2 runs (11 atoms): 232 to 474 s each on 16 vCPUs (AMD EPYC).", "ωB97X-D3(BJ) saddle search and vibrations, and single points in four functionals, in PySCF, 2 runs (11 atoms): 409 to 1,396 s each on 8 vCPUs (AMD EPYC, Intel Xeon).", "ωB97X-D3(BJ) relaxation of a complex, its vibrations, and single points in four functionals, in PySCF (11 atoms): 271 s on 8 vCPUs (AMD EPYC).", "CCSD(T) in a triple-zeta basis, and MP2 in that and a quadruple-zeta one, in PySCF, 3 runs (7 to 11 atoms): 204 to 424 s each on 8 vCPUs (AMD EPYC).", "CCSD(T) in a triple-zeta basis, and MP2 in that and a quadruple-zeta one, in PySCF, 3 runs (2 to 9 atoms): 5 to 158 s each on 4 vCPUs (AMD EPYC)."]}